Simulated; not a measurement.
{"material": "Fm-3m LiH(100) on P4/nmm NaMgAs(001)", "family": "junctions of semiconductors and insulators", "design": {"substrate": "NaMgAs", "film": "LiH", "fit": 1}, "method": "One abrupt interface between two stoichiometric slabs in vacuum, at 0 K, with the film strained to the substrate. Indices are on the axes of each space group's standard setting. Each crystal was relaxed beforehand in r²SCAN+rVV10 in VASP. The learned potential PET-MAD ranked its faces and endings, and with D3 chose the arrangement, and but for magnetic metals and some other magnets set the film's thinning and inner displacements and each slab's far face, which DFT holds as they are. r²SCAN+rVV10 in our DFT code (PAW, 480 eV, dipole correction) relaxed up to 6 Å on each side of the interface, and the same atoms of each slab alone, for up to three pairs of endings. The values are those of the pair with the highest work of separation less the cost of its two cuts, which is the potential's less what the bare slabs gain in DFT. Band edges are those of the unstrained bulk crystals in HSE06, plus any spin–orbit shift from r²SCAN in VASP, lined up by the atoms' potentials in each slab's middle, and followed to the interface along any field there.", "check_against_measurements": {"summary": "The valence offsets were compared with published measurements on 103 pairs, whatever face was measured, and the conduction offsets on 40, many of them derived from measured gaps. They were 0.91 and 0.93 eV off (root mean square). Half of the valence offsets were within 0.38 eV, but 19 missed by over 1 eV, and the worst by 3.9 eV. Sorted afterwards, those with a face that is said to be made neutral by a partly filled plane, or with a warning of a field, did no better than predicting no change, and those with a gap of over 6 eV were about 1.2 eV off. The work and the dipole are unchecked. About a fifth of the library was added after this comparison: most of its magnets, ordered alloys and semimetals, every crystal of over 24 atoms, and those with Pr, Nd or a noble gas.", "properties": {"valence offset": {"bar": "missed, with a mean error in a change of 0.92 eV, against a bar of 0.35 and 1.76 for predicting no change", "least_change_taken_as_resolved": "0.95 eV"}, "conduction offset": {"bar": "missed, with a mean error in a change of 0.70 eV, against a bar of 0.35 and 1.42 for predicting no change", "least_change_taken_as_resolved": "0.95 eV"}}}, "known_limit": "Our DFT code often warns that a k-mesh, which is shifted off Γ, lacks the crystal's symmetry. For 107 bulk crystals with that warning, the HSE06 gaps were within 0.1 eV of VASP's. Its effect on the slabs is untested.", "warnings": ["Nothing tests how far the two crystals would react in time, or whether this interface could be grown. Other faces, endings or oxygen contents can give very different values."], "substrate": {"formula": "NaMgAs", "space_group": "P4/nmm", "lattice_lengths_A": [4.365, 4.365, 7.084], "face": "(001)", "cells_in_the_ending": 1, "outer_planes_before_relaxing": "Na, As at 1.0 Å, Mg₂ at 2.6 Å", "on_the_relaxed_bare_face": "each element's outermost atom lies at a depth of 0.0 Å for Na, 0.9 Å for As and 2.5 Å for Mg", "hse06_gap_eV": 1.76, "r2scan_rvv10_gap_without_spin_orbit_coupling_eV": 1.73, "spin_orbit_coupling_included": true, "bare_ionisation_energy_eV": 3.2, "bare_electron_affinity_eV": 1.44}, "film": {"formula": "LiH", "space_group": "Fm-3m", "lattice_lengths_A": [3.991, 3.991, 3.991], "face": "(100)", "cells_in_the_ending": 1, "outer_planes_before_relaxing": "LiH, LiH at 2.0 Å", "on_the_relaxed_bare_face": "each element's outermost atom lies at a depth of 0.0 Å for H and 0.0 Å for Li", "note": "The lattice lengths are the unstrained crystal's, and the bare levels the strained film's.", "hse06_gap_eV": 3.96, "r2scan_rvv10_gap_without_spin_orbit_coupling_eV": 3.59, "spin_orbit_coupling_included": false, "bare_ionisation_energy_eV": 5.14, "bare_electron_affinity_eV": 1.18}, "fit": "5 cells of LiH(100) on 2 of NaMgAs(001), with [031] along [110], in 38.1 Å² and 126 atoms; the film is strained by −2.2% and −2.2% in the plane and +1.0% along its normal", "values": {"valence_offset_eV": -1.56, "conduction_offset_eV": 0.65, "work_of_separation_J_per_m2": 0.33, "shortest_distance_across_A": 2.49, "interface_dipole_eV": 0.39, "alignment": "straddling (type I), with the lower conduction edge in NaMgAs and the higher valence edge in NaMgAs"}, "standard_errors": {}, "definitions": {"valence_offset_eV": "The film's valence edge less the substrate's.", "conduction_offset_eV": "The film's conduction edge less the substrate's.", "work_of_separation_J_per_m2": "The energy to part the interface into two relaxed slabs, with the film still strained.", "shortest_distance_across_A": "The shortest distance between an atom of the substrate and one of the film.", "interface_dipole_eV": "How far joining raises the film's levels against the substrate's, from where a common vacuum level puts them."}, "search": ["the learned potential PET-MAD, with D3's dispersion, relaxed 32 placings, and has a work of separation of 0.45 J/m² for this one", "NaMgAs ends, before relaxing and in one cell of its face, in Na, As at 1.0 Å, Mg₂ at 2.6 Å", "LiH ends, before relaxing and in one cell of its face, in LiH, LiH at 2.0 Å"], "other_endings": [], "bonding": "shortest distance across 2.49 Å (H–Na, the film's atom first); contacts within 1.17 times their covalent radii and 0.7 Å of both atoms' shortest: Li–As 2.6 per nm² at 2.75 Å, Li–Na 10.5 per nm² at 2.83–2.90 Å", "structure": {"cell_A": [[4.365, 4.365, 0.0], [-4.365, 4.365, 0.0], [0.0, 0.0, 50.4]], "symbols": "Na As Mg Mg As Na Na As Mg Mg As Na Na As Mg Mg As Na Na As Mg Mg As Na Na As Mg Mg As Na Na As Mg Mg As Na Li H Li H Li H Li H Li H Li H Li H Li H Li H Li H Li H Li H Li H Li H Li H Li H Li H Li H Li H Li H Li H Li H Li H Li H Li H Li H Li H Li H Li H Li H Li H Li H Li H Li H Li H Li H Li H Li H Li H Li H Li H Li H Li H Li H Li H", "substrate_atoms": 36, "positions_from_the_learned_potential_A": [[-0.01, 2.19, 6.51], [-2.19, 4.37, 7.43], [4.35, 4.36, 8.98], [2.17, 2.18, 8.99], [-0.01, 2.18, 10.51], [-2.18, 4.37, 11.53], [0.0, 2.18, 13.44], [-2.18, 4.37, 14.48], [0.0, 0.0, 16.02], [2.18, 2.18, 16.02], [0.0, 2.18, 17.57], [-2.18, 4.37, 18.61], [0.0, 2.18, 20.52], [-2.18, 4.37, 21.56], [-0.0, 8.73, 23.08], [-2.18, 6.55, 23.07], [0.0, 2.19, 24.62], [-2.18, 4.4, 25.53], [-0.01, 6.55, 6.51], [2.17, 4.37, 7.43], [-0.01, 4.36, 8.98], [2.17, 6.55, 8.99], [-0.01, 6.55, 10.51], [2.18, 4.37, 11.53], [0.0, 6.55, 13.44], [2.18, 4.37, 14.48], [0.0, 4.37, 16.02], [-2.18, 2.18, 16.02], [0.0, 6.55, 17.57], [2.18, 4.37, 18.61], [0.0, 6.55, 20.52], [2.18, 4.37, 21.56], [0.0, 4.38, 23.08], [2.17, 6.56, 23.08], [-0.0, 6.55, 24.66], [2.2, 4.34, 25.53], [-1.63, 5.81, 43.83], [-0.76, 4.07, 43.89], [-0.76, 4.07, 41.9], [-1.63, 5.82, 41.9], [0.11, 2.32, 39.9], [-0.76, 4.07, 39.9], [-0.76, 4.07, 37.89], [0.99, 4.94, 37.89], [-1.63, 5.81, 35.87], [-0.76, 4.07, 35.87], [-0.76, 4.07, 33.85], [-2.51, 3.19, 33.85], [-1.64, 5.81, 31.88], [-0.76, 4.07, 31.87], [-0.75, 4.03, 29.86], [-1.65, 5.82, 29.87], [-1.58, 5.89, 27.95], [-0.81, 4.09, 27.79], [0.99, 4.94, 43.83], [1.86, 3.2, 43.89], [1.86, 3.19, 41.9], [0.99, 4.94, 41.9], [-1.63, 5.81, 39.9], [1.86, 3.19, 39.9], [1.86, 3.19, 37.89], [3.61, 4.07, 37.89], [0.99, 4.94, 35.87], [1.86, 3.19, 35.87], [1.86, 3.19, 33.85], [0.11, 2.32, 33.85], [0.99, 4.93, 31.88], [1.87, 3.19, 31.87], [1.82, 3.19, 29.87], [0.99, 4.92, 29.89], [0.92, 4.99, 28.0], [1.89, 3.26, 27.75], [-2.51, 3.19, 43.83], [2.73, 5.82, 43.89], [2.73, 5.81, 41.9], [-2.5, 3.2, 41.9], [3.61, 4.07, 39.9], [2.73, 5.81, 39.9], [2.73, 5.81, 37.89], [0.11, 2.32, 37.89], [-2.51, 3.19, 35.87], [2.73, 5.81, 35.87], [2.73, 5.81, 33.85], [0.99, 4.94, 33.85], [-2.5, 3.2, 31.88], [2.73, 5.81, 31.87], [2.77, 5.82, 29.88], [-2.49, 3.2, 29.9], [-2.53, 3.12, 28.04], [2.7, 5.77, 27.82], [0.11, 2.32, 43.83], [-3.38, 4.94, 43.89], [-3.38, 4.94, 41.9], [0.12, 2.32, 41.9], [-2.51, 3.19, 39.9], [-3.38, 4.94, 39.9], [-3.38, 4.94, 37.89], [-1.63, 5.81, 37.89], [0.11, 2.32, 35.87], [-3.38, 4.94, 35.87], [-3.38, 4.94, 33.85], [3.61, 4.07, 33.85], [0.11, 2.32, 31.87], [-3.38, 4.94, 31.87], [-3.38, 4.98, 29.88], [0.12, 2.32, 29.89], [0.08, 2.3, 27.35], [-3.32, 4.9, 27.78], [3.61, 4.07, 43.83], [0.12, 6.69, 43.89], [0.11, 6.69, 41.9], [3.61, 4.07, 41.9], [0.99, 4.94, 39.9], [0.11, 6.69, 39.9], [0.11, 6.69, 37.89], [-2.51, 3.19, 37.89], [3.61, 4.07, 35.87], [0.11, 6.69, 35.87], [0.11, 6.69, 33.85], [-1.63, 5.81, 33.85], [3.6, 4.07, 31.88], [0.11, 6.69, 31.88], [0.11, 6.69, 29.95], [3.61, 4.09, 29.89], [3.68, 4.04, 28.0], [0.12, 6.7, 28.1]], "relaxed_positions_A": [[-0.01, 2.19, 6.51], [-2.19, 4.37, 7.43], [4.35, 4.36, 8.98], [2.17, 2.18, 8.99], [-0.01, 2.18, 10.51], [-2.18, 4.37, 11.53], [0.0, 2.18, 13.44], [-2.18, 4.37, 14.48], [0.0, 0.0, 16.02], [2.18, 2.18, 16.02], [0.0, 2.18, 17.57], [-2.18, 4.37, 18.61], [0.0, 2.18, 20.52], [-2.18, 4.37, 21.54], [0.01, 8.73, 23.07], [-2.17, 6.56, 23.07], [0.01, 2.19, 24.61], [-2.18, 4.4, 25.56], [-0.01, 6.55, 6.51], [2.17, 4.37, 7.43], [-0.01, 4.36, 8.98], [2.17, 6.55, 8.99], [-0.01, 6.55, 10.51], [2.18, 4.37, 11.53], [0.0, 6.55, 13.44], [2.18, 4.37, 14.48], [0.0, 4.37, 16.02], [-2.18, 2.18, 16.02], [0.0, 6.55, 17.57], [2.18, 4.37, 18.61], [0.0, 6.55, 20.52], [2.19, 4.38, 21.54], [0.01, 4.38, 23.07], [2.18, 6.56, 23.08], [0.0, 6.55, 24.65], [2.2, 4.36, 25.55], [-1.63, 5.82, 43.93], [-0.76, 4.07, 43.99], [-0.76, 4.07, 41.99], [-1.63, 5.82, 41.99], [0.11, 2.32, 40.0], [-0.76, 4.07, 40.0], [-0.76, 4.07, 37.98], [0.99, 4.94, 37.98], [-1.63, 5.81, 35.96], [-0.76, 4.07, 35.96], [-0.76, 4.07, 33.95], [-2.51, 3.19, 33.95], [-1.64, 5.81, 31.94], [-0.76, 4.07, 31.94], [-0.75, 4.03, 29.92], [-1.65, 5.82, 29.92], [-1.59, 5.88, 27.98], [-0.81, 4.08, 27.81], [0.99, 4.94, 43.93], [1.86, 3.2, 43.99], [1.86, 3.2, 41.99], [0.99, 4.94, 41.99], [-1.63, 5.81, 40.0], [1.86, 3.19, 40.0], [1.86, 3.19, 37.98], [3.61, 4.07, 37.98], [0.99, 4.94, 35.96], [1.86, 3.19, 35.96], [1.86, 3.19, 33.95], [0.11, 2.32, 33.95], [0.99, 4.94, 31.94], [1.86, 3.2, 31.94], [1.82, 3.19, 29.92], [0.98, 4.92, 29.93], [0.92, 4.98, 28.03], [1.88, 3.25, 27.77], [-2.51, 3.2, 43.93], [2.73, 5.82, 43.99], [2.73, 5.82, 41.99], [-2.5, 3.2, 41.99], [3.61, 4.07, 40.0], [2.73, 5.81, 40.0], [2.73, 5.81, 37.98], [0.11, 2.32, 37.98], [-2.51, 3.19, 35.96], [2.73, 5.81, 35.96], [2.73, 5.81, 33.95], [0.99, 4.94, 33.95], [-2.5, 3.2, 31.94], [2.73, 5.81, 31.94], [2.77, 5.81, 29.92], [-2.49, 3.2, 29.95], [-2.53, 3.12, 28.06], [2.7, 5.76, 27.84], [0.11, 2.32, 43.93], [-3.38, 4.94, 43.99], [-3.38, 4.94, 41.99], [0.12, 2.32, 41.99], [-2.51, 3.19, 40.0], [-3.38, 4.94, 40.0], [-3.38, 4.94, 37.98], [-1.63, 5.81, 37.98], [0.11, 2.32, 35.96], [-3.38, 4.94, 35.96], [-3.38, 4.94, 33.95], [3.61, 4.07, 33.95], [0.11, 2.32, 31.93], [-3.38, 4.94, 31.94], [-3.38, 4.98, 29.92], [0.12, 2.32, 29.97], [0.09, 2.3, 27.36], [-3.33, 4.9, 27.8], [3.61, 4.07, 43.93], [0.12, 6.69, 43.99], [0.11, 6.69, 41.99], [3.61, 4.07, 41.99], [0.99, 4.94, 40.0], [0.11, 6.69, 40.0], [0.11, 6.69, 37.98], [-2.51, 3.19, 37.98], [3.61, 4.07, 35.96], [0.11, 6.69, 35.96], [0.11, 6.69, 33.95], [-1.63, 5.81, 33.95], [3.6, 4.07, 31.94], [0.11, 6.69, 31.94], [0.11, 6.69, 29.98], [3.61, 4.08, 29.93], [3.67, 4.04, 28.02], [0.12, 6.69, 28.13]], "largest_force_eV_per_A": 0.015}, "run_times": ["structure search with the learned potential PET-MAD and D3 (126 atoms): 144 s on 16 vCPUs (AMD EPYC).", "r²SCAN+rVV10 potentials and edges of a bulk crystal in our DFT code, 2 runs (2 to 6 atoms): 4 to 5 s each on 16 vCPUs (AMD EPYC).", "HSE06 band edges of a bulk crystal in our DFT code, 2 runs (2 to 6 atoms): 6 to 12 s each on 16 vCPUs (AMD EPYC, Intel Xeon).", "r²SCAN+rVV10 relaxation of a slab in our DFT code, 3 runs (36 to 126 atoms): 47 to 315 s each on 16 vCPUs (Intel Xeon).", "r²SCAN+rVV10 single point of a slab in our DFT code, 3 runs (36 to 126 atoms): 13 to 108 s each on 16 vCPUs (AMD EPYC, Intel Xeon)."]}